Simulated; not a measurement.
{"material": "Ce(111) on Ti-ended Ti₅Si₃(0001) (Mn₅Si₃ structure)", "family": "metal films on silicides and a germanide", "design": {"metal": "Ce(111)", "substrate": "Ti5Si3(0001):Ti"}, "method": "The DFT code. r²SCAN+rVV10 with PAW at 450 eV, with spin where the film is Fe, Co, Ni or Cr. A film of four planes (six for Ga, Sb and Bi) is strained to share a cell with the ceramic's slab, usually of up to 140 atoms. PET-MAD picks the best of 16 placings, and DFT relaxes the ceramic's upper half and the film's two nearest planes, with the rest of the film rigid. Each material's crystal and surface energy were calculated once beforehand, and aren't among a design's timed runs.", "check_against_measurements": {"summary": "No measurement of wetting was found for these crystals, so the values are unchecked. On insulating oxides and halides, the same method's changes were 0.73 J/m² off, against 0.84 for predicting none.", "properties": {}}, "no_result": "A structure did not settle.", "run_times": ["search of a film's placings with PET-MAD (160 atoms): 111 s on 16 vCPUs (AMD EPYC).", "r²SCAN+rVV10 relaxation of a slab, 7 runs (160 atoms): 4,925 to 5,786 s each on 60 vCPUs (AMD EPYC, Intel Xeon).", "r²SCAN+rVV10 relaxation of a slab (96 atoms): 115 s on 16 vCPUs (AMD EPYC).", "r²SCAN+rVV10 relaxation of a slab (64 atoms): 2,745 s on 16 vCPUs (AMD EPYC)."]}